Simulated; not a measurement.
{"material": "Pbca ZnSb(001) on Pmn2₁ Cu₃PSe₄(010)", "family": "junctions of semiconductors and insulators", "design": {"substrate": "Cu3PSe4", "film": "ZnSb", "fit": 1}, "method": "One abrupt interface between two stoichiometric slabs in vacuum, at 0 K, with the film strained to the substrate. Indices are on the axes of each space group's standard setting. Each crystal was relaxed beforehand in r²SCAN+rVV10 in VASP. The learned potential PET-MAD ranked its faces and endings, and with D3 chose the arrangement, and but for magnetic metals and some other magnets set the film's thinning and inner displacements and each slab's far face, which DFT holds as they are. r²SCAN+rVV10 in our DFT code (PAW, 480 eV, dipole correction) relaxed up to 6 Å on each side of the interface, and the same atoms of each slab alone, for up to three pairs of endings. The values are those of the pair with the highest work of separation less the cost of its two cuts, which is the potential's less what the bare slabs gain in DFT. Band edges are those of the unstrained bulk crystals in HSE06, plus any spin–orbit shift, lined up by the atoms' potentials in each slab's middle, and followed to the interface along any field there. The spin–orbit shifts of Cu₃PSe₄ and ZnSb are from r²SCAN in VASP.", "check_against_measurements": {"summary": "The valence offsets were compared with published measurements on 103 pairs, whatever face was measured, and the conduction offsets on 40, many of them derived from measured gaps. They were 0.91 and 0.93 eV off (root mean square). Half of the valence offsets were within 0.38 eV, but 19 missed by over 1 eV, and the worst by 3.9 eV. Sorted afterwards, those with a face that is said to be made neutral by a partly filled plane, or with a warning of a field, did no better than predicting no change, and those with a gap of over 6 eV were about 1.2 eV off. The work and the dipole are unchecked. About a fifth of the library was added after this comparison: most of its magnets, ordered alloys and semimetals, every crystal of over 24 atoms, and those with Pr, Nd or a noble gas.", "properties": {"valence offset": {"bar": "missed, with a mean error in a change of 0.92 eV, against a bar of 0.35 and 1.76 for predicting no change", "least_change_taken_as_resolved": "0.95 eV"}, "conduction offset": {"bar": "missed, with a mean error in a change of 0.70 eV, against a bar of 0.35 and 1.42 for predicting no change", "least_change_taken_as_resolved": "0.95 eV"}}}, "warnings": ["Nothing tests how far the two crystals would react in time, or whether this interface could be grown. Other faces, endings or oxygen contents can give very different values."], "caution": "Some of these results are doubtful; see the notes after them.", "substrate": {"formula": "Cu3PSe4", "space_group": "Pmn2_1", "lattice_lengths_A": [7.638, 6.639, 6.357], "face": "(010)", "cells_in_the_ending": 1, "outer_planes_before_relaxing": "Cu₂Se₂, CuPSe₂ at 1.2 Å", "on_the_relaxed_bare_face": "each element's outermost atom lies at a depth of 0.0 Å for Se, 0.9 Å for Cu and 1.1 Å for P", "hse06_gap_eV": 1.07, "r2scan_rvv10_gap_without_spin_orbit_coupling_eV": 0.37, "spin_orbit_coupling_included": true, "bare_ionisation_energy_eV": 5.28, "bare_electron_affinity_eV": 4.21}, "film": {"formula": "ZnSb", "space_group": "Pbca", "lattice_lengths_A": [6.194, 7.691, 8.097], "face": "(001)", "cells_in_the_ending": 1, "outer_planes_before_relaxing": "Zn₂Sb₂, Zn₂Sb₂ at 2.0 Å", "on_the_relaxed_bare_face": "each element's outermost atom lies at a depth of 0.0 Å for Sb and 0.9 Å for Zn", "note": "The lattice lengths are the unstrained crystal's, and the bare levels the strained film's.", "hse06_gap_eV": 0.57, "r2scan_rvv10_gap_without_spin_orbit_coupling_eV": 0.43, "spin_orbit_coupling_included": true, "bare_ionisation_energy_eV": 4.6, "bare_electron_affinity_eV": 4.02}, "fit": "1 cell of ZnSb(001) on 1 of Cu₃PSe₄(010), with [100] along [001], in 48.6 Å² and 112 atoms; the film is strained by +2.6% and −0.7% in the plane and −0.7% along its normal", "values": {"valence_offset_eV": 0.79, "conduction_offset_eV": 0.29, "work_of_separation_J_per_m2": 0.63, "shortest_distance_across_A": 2.55, "interface_dipole_eV": 0.11, "alignment": "staggered (type II), with the lower conduction edge in Cu₃PSe₄ and the higher valence edge in ZnSb"}, "standard_errors": {"valence_offset_eV": 0.2, "conduction_offset_eV": 0.2, "interface_dipole_eV": 0.2}, "definitions": {"valence_offset_eV": "The film's valence edge less the substrate's.", "conduction_offset_eV": "The film's conduction edge less the substrate's.", "work_of_separation_J_per_m2": "The energy to part the interface into two relaxed slabs, with the film still strained.", "shortest_distance_across_A": "The shortest distance between an atom of the substrate and one of the film.", "interface_dipole_eV": "How far joining raises the film's levels against the substrate's, from where a common vacuum level puts them.", "standard_errors": "Rough allowances for tied endings, a field in a slab, charge in r²SCAN's bands or a semimetal's gap on the k-mesh. They aren't statistical, and leave out the method's own error."}, "search": ["the learned potential PET-MAD, with D3's dispersion, relaxed 32 placings, and has a work of separation of 0.69 J/m² for this one", "Cu₃PSe₄ ends, before relaxing and in one cell of its face, in Cu₂Se₂, CuPSe₂ at 1.2 Å", "ZnSb ends, before relaxing and in one cell of its face, in Zn₂Sb₂, Zn₂Sb₂ at 2.0 Å"], "other_endings": [], "bonding": "shortest distance across 2.55 Å (Sb–Cu, the film's atom first); contacts within 1.17 times their covalent radii and 0.7 Å of both atoms' shortest: Sb–Cu 4.1 per nm² at 2.55–2.59 Å, Zn–Cu 2.1 per nm² at 2.59 Å, Zn–Se 4.1 per nm² at 2.60–2.63 Å", "structure": {"cell_A": [[6.357, 0.0, 0.0], [0.0, 7.638, 0.0], [0.0, 0.0, 64.0]], "symbols": "Se Se Cu Cu Se P Cu Se Se Cu P Se Cu Cu Se Se Se Se Cu Cu Se P Cu Se Se Cu P Se Cu Cu Se Se Se Se Cu Cu Se P Cu Se Se Cu P Se Cu Cu Se Se Se Se Cu Cu Se P Cu Se Se Cu P Se Cu Cu Se Se Zn Zn Sb Sb Sb Sb Zn Zn Zn Zn Sb Sb Sb Sb Zn Zn Zn Zn Sb Sb Sb Sb Zn Zn Zn Zn Sb Sb Sb Sb Zn Zn Zn Zn Sb Sb Sb Sb Zn Zn Zn Zn Sb Sb Sb Sb Zn Zn", "substrate_atoms": 64, "positions_from_the_learned_potential_A": [[5.7, 2.01, 7.67], [5.69, 5.64, 7.68], [3.59, 1.85, 8.6], [3.58, 5.79, 8.6], [2.31, 3.82, 8.57], [0.05, 3.83, 8.81], [6.12, 0.01, 8.97], [2.3, 7.64, 9.17], [5.61, 3.82, 10.95], [3.2, 3.82, 10.83], [3.19, 0.0, 11.23], [5.46, 7.64, 11.26], [0.09, 1.96, 12.16], [0.09, 5.67, 12.16], [2.46, 1.86, 12.25], [2.46, 5.78, 12.25], [5.63, 1.96, 14.41], [5.63, 5.68, 14.41], [3.27, 1.87, 14.51], [3.27, 5.76, 14.51], [2.29, 3.82, 15.45], [0.02, 3.82, 15.5], [0.0, 0.0, 15.63], [2.4, 0.0, 15.69], [5.58, 3.82, 17.6], [3.18, 3.82, 17.66], [3.2, 0.0, 17.8], [5.47, 0.0, 17.84], [0.09, 1.94, 18.79], [0.09, 5.69, 18.79], [2.46, 1.86, 18.89], [2.46, 5.78, 18.89], [5.63, 1.96, 21.05], [5.63, 5.68, 21.05], [3.27, 1.87, 21.15], [3.27, 5.76, 21.15], [2.29, 3.82, 22.09], [0.02, 3.82, 22.14], [0.0, 0.0, 22.27], [2.4, 0.0, 22.33], [5.58, 3.82, 24.24], [3.18, 3.82, 24.3], [3.2, 0.0, 24.44], [5.47, 0.0, 24.48], [0.09, 1.94, 25.43], [0.09, 5.69, 25.43], [2.46, 1.86, 25.53], [2.46, 5.78, 25.53], [5.65, 1.94, 27.68], [5.63, 5.63, 27.69], [3.28, 1.88, 27.77], [3.26, 5.79, 27.77], [2.31, 3.83, 28.7], [0.04, 3.78, 28.78], [0.01, 7.6, 28.86], [2.4, 0.03, 28.96], [5.62, 3.74, 30.92], [3.23, 3.8, 30.89], [3.21, 7.63, 31.05], [5.46, 7.55, 31.07], [0.08, 1.84, 32.16], [6.28, 5.63, 32.23], [2.54, 1.88, 32.15], [2.36, 5.77, 32.09], [1.26, 2.58, 55.34], [4.01, 6.4, 55.33], [1.96, 4.86, 56.33], [3.32, 1.04, 56.33], [0.15, 6.01, 54.47], [5.13, 2.19, 54.47], [1.76, 0.4, 54.17], [3.51, 4.2, 54.16], [4.57, 0.72, 52.37], [0.72, 4.55, 52.37], [3.28, 6.02, 52.2], [2.0, 2.2, 52.2], [5.14, 4.77, 50.46], [0.15, 0.95, 50.46], [3.98, 2.39, 50.33], [1.3, 6.21, 50.32], [0.8, 2.39, 48.32], [4.48, 6.21, 48.33], [1.96, 4.77, 48.19], [3.33, 0.95, 48.19], [0.15, 6.0, 46.44], [5.14, 2.19, 46.43], [1.31, 0.74, 46.3], [3.98, 4.56, 46.3], [4.49, 0.74, 44.3], [0.8, 4.56, 44.3], [3.32, 6.01, 44.17], [1.96, 2.19, 44.17], [5.14, 4.77, 42.42], [0.15, 0.95, 42.41], [3.98, 2.39, 42.28], [1.3, 6.21, 42.28], [0.8, 2.39, 40.28], [4.48, 6.21, 40.28], [1.96, 4.77, 40.15], [3.33, 0.95, 40.15], [0.14, 6.02, 38.41], [5.14, 2.2, 38.41], [1.3, 0.75, 38.26], [3.98, 4.58, 38.24], [4.42, 0.72, 36.34], [0.77, 4.52, 36.31], [3.34, 5.98, 36.05], [1.98, 2.2, 36.13], [5.24, 4.67, 34.39], [0.04, 0.92, 34.54], [4.01, 2.33, 34.24], [1.25, 6.26, 34.36]], "relaxed_positions_A": [[5.7, 2.01, 7.67], [5.69, 5.64, 7.68], [3.59, 1.85, 8.6], [3.58, 5.79, 8.6], [2.31, 3.82, 8.57], [0.05, 3.83, 8.81], [6.12, 0.01, 8.97], [2.3, 7.64, 9.17], [5.61, 3.82, 10.95], [3.2, 3.82, 10.83], [3.19, 0.0, 11.23], [5.46, 7.64, 11.26], [0.09, 1.96, 12.16], [0.09, 5.67, 12.16], [2.46, 1.86, 12.25], [2.46, 5.78, 12.25], [5.63, 1.96, 14.41], [5.63, 5.68, 14.41], [3.27, 1.87, 14.51], [3.27, 5.76, 14.51], [2.29, 3.82, 15.45], [0.02, 3.82, 15.5], [0.0, 0.0, 15.63], [2.4, 0.0, 15.69], [5.58, 3.82, 17.6], [3.18, 3.82, 17.66], [3.2, 0.0, 17.8], [5.47, 0.0, 17.84], [0.09, 1.94, 18.79], [0.09, 5.69, 18.79], [2.46, 1.86, 18.89], [2.46, 5.78, 18.89], [5.63, 1.96, 21.05], [5.63, 5.68, 21.05], [3.27, 1.87, 21.15], [3.27, 5.76, 21.15], [2.29, 3.82, 22.09], [0.02, 3.82, 22.14], [0.0, 0.0, 22.27], [2.4, 0.0, 22.33], [5.58, 3.82, 24.24], [3.18, 3.82, 24.3], [3.2, 0.0, 24.44], [5.47, 0.0, 24.48], [0.09, 1.94, 25.43], [0.09, 5.69, 25.43], [2.46, 1.86, 25.53], [2.46, 5.78, 25.53], [5.64, 1.91, 27.67], [5.63, 5.61, 27.68], [3.28, 1.88, 27.77], [3.27, 5.77, 27.78], [2.31, 3.82, 28.73], [0.03, 3.76, 28.79], [0.02, 7.58, 28.84], [2.4, 0.02, 28.96], [5.63, 3.74, 30.94], [3.24, 3.83, 30.92], [3.22, 7.64, 31.06], [5.47, 7.53, 31.04], [0.11, 1.83, 32.14], [6.32, 5.65, 32.26], [2.55, 1.9, 32.16], [2.39, 5.78, 32.14], [1.24, 2.59, 55.37], [4.0, 6.4, 55.36], [1.94, 4.87, 56.35], [3.31, 1.05, 56.35], [0.14, 6.02, 54.5], [5.11, 2.19, 54.5], [1.75, 0.4, 54.19], [3.5, 4.21, 54.19], [4.55, 0.73, 52.39], [0.71, 4.55, 52.4], [3.27, 6.03, 52.23], [1.99, 2.21, 52.23], [5.12, 4.77, 50.49], [0.13, 0.95, 50.48], [3.97, 2.39, 50.35], [1.29, 6.21, 50.35], [0.79, 2.39, 48.35], [4.47, 6.21, 48.35], [1.95, 4.77, 48.22], [3.31, 0.95, 48.22], [0.13, 6.01, 46.47], [5.13, 2.19, 46.46], [1.3, 0.75, 46.33], [3.97, 4.57, 46.33], [4.47, 0.75, 44.33], [0.79, 4.57, 44.33], [3.31, 6.01, 44.2], [1.94, 2.19, 44.19], [5.12, 4.77, 42.44], [0.13, 0.95, 42.44], [3.97, 2.39, 42.31], [1.29, 6.21, 42.31], [0.79, 2.39, 40.31], [4.47, 6.21, 40.31], [1.95, 4.77, 40.18], [3.31, 0.95, 40.17], [0.15, 6.05, 38.44], [5.11, 2.23, 38.44], [1.3, 0.78, 38.28], [3.95, 4.61, 38.25], [4.41, 0.77, 36.35], [0.73, 4.56, 36.34], [3.35, 6.02, 36.08], [1.93, 2.23, 36.16], [5.23, 4.7, 34.41], [0.0, 0.97, 34.54], [3.99, 2.36, 34.28], [1.21, 6.31, 34.43]], "largest_force_eV_per_A": 0.011}, "notes_on_the_results": {"warnings": ["In r²SCAN's narrower gaps the two crystals' bands overlap, so charge that passes between them may make the offsets too small.", "The comparison with measurements had no search of the whole zone, and took every spin–orbit shift from r²SCAN, so it doesn't test how the edges of ZnSb are found here."]}, "run_times": ["structure search with the learned potential PET-MAD and D3 (112 atoms): 160 s on 16 vCPUs (Intel Xeon).", "r²SCAN+rVV10 potentials and edges of a bulk crystal in our DFT code, 2 runs (16 atoms): 7 to 9 s each on 16 vCPUs (AMD EPYC).", "HSE06 band edges of a bulk crystal in our DFT code, 2 runs (16 atoms): 11 to 23 s each on 16 vCPUs (AMD EPYC).", "r²SCAN+rVV10 relaxation of a slab in our DFT code, 3 runs (48 to 112 atoms): 71 to 423 s each on 16 vCPUs (AMD EPYC).", "r²SCAN+rVV10 single point of a slab in our DFT code, 3 runs (48 to 112 atoms): 38 to 285 s each on 16 vCPUs (AMD EPYC).", "HSE06 band edges of Cu₃PSe₄, at listed points and over the zone, in our DFT code (16 atoms): 16 s on 16 vCPUs (AMD EPYC).", "HSE06 band edges of ZnSb, at listed points and over the zone, in our DFT code (16 atoms): 21 s on 16 vCPUs (AMD EPYC)."]}